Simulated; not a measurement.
{"property": "local vibrational modes of a defect", "host": "wurtzite BeO", "formula": "BeO", "defect": "B on a site of Be paired with an interstitial H", "symbol": "B_Be–H_i", "charge": "0", "space_group_of_the_host": "P6_3mc", "series": ["Local modes of an interstitial H paired with another defect, in wurtzite BeO", "Local modes of B_Be–H_i in wurtzite BeO, by charge", "Local modes of B_Be–H_i(0) across hosts"], "method": "Every value is calculated by DFT, and not measured, in the plane-wave PAW program VASP 6.6.1, and is in the meta-GGA r²SCAN unless it's under another method's name. The cell has 104 sites, on the lattice of r²SCAN in our DFT code, with one mean-value k-point, a cutoff of 500 eV and the PAW files B_GW, Be, H_GW and O_GW_new. Each run began with a rough one in PBEsol. The form and spin that it starts from were the lowest at this charge in HSE06, in a search of many sites, shapes and spins in our DFT code, on an earlier build, in which this charge is stable for some Fermi levels. That leaves out states whose carrier spreads into the host's bands. Such a search misses a lower form in about 4% of cases. r²SCAN relaxed that start, and moved each light atom (H#1 and B#2) by ±0.02 Å along three axes. The other force constants began as the perfect supercell's in r²SCAN, with guessed springs for new bonds. Those that a local mode needs were then calculated, by further moves along it, until at least 95% of it lay along calculated moves. That analysis is by our own code. To compare methods, the screened hybrid HSE06 and the GGAs PBEsol and RPBE were each set to relax the defect in that cell, and to move it there along the highest of those modes, up to three (only the highest of a degenerate set), allowing for a small change in their shape. All keep that one lattice. Each method's own would change its values. A stretch's anharmonic levels solve Schrödinger's equation on r²SCAN's curve along that mode alone. That leaves out its coupling to bends, rotation and the neighbours' own motion, which matters most for H between two atoms or in a strong hydrogen bond. There is no dispersion term, spin–orbit coupling, temperature or zero-point expansion of the lattice.", "lab_check": "For modes of H, r²SCAN passed a check against 43 measured lines, mostly stretches, in Si, Ge, III–V and II–VI compounds and oxides. Taking the anharmonic fundamental where one is given, it was 3.3% off on average and 12% at worst, and its changes between defects in one host were 15% off, with the right sign in all 61 that were over 3%. Ten of those stretches have only a harmonic value, which was 5% too high on average. With the same anharmonic shifts, HSE06 was about 4% off (mostly too high), PBEsol 6% (mostly too low) and RPBE 3%. For modes of heavier atoms, r²SCAN passed a check against 45 measured lines in semiconductors, with none in an oxide. It found no mode for one. Its harmonic values of the rest were 2.0% off on average and 9% at worst, and its changes between defects in one host were 8% off, with the right sign in 269 of the 270 that were over 3%. HSE06 was about 2% off, and PBEsol and RPBE 3 to 4% too low. Over both H and heavier atoms, 45 isotope shifts were 4.6% off. Most of the measured lines were read in abstracts, reviews and tables, and no mode in a gap of the host's bands was among them.", "known_error": "In 95 defects in oxides, nitrides and other crystals with wide gaps, a cell of about twice this size changed local modes by 0.5% on average and 2.6% at most, but for one that relaxed otherwise. A 2×2×2 k-mesh changed those of about 120 defects by 0.2% on average and 3% at most. Harder PAW files at 950 eV changed 115 defects' modes by 0.5% on average and 7% at most. Moving every atom changed three defects' by at most 0.2%. A mode near a band's edge can count as local in one cell and not in another, and one can be missed if it's weakly localised, above all in a gap, or if it lies mostly on a displaced neighbour. Under 1,000 cm⁻¹ HSE06's values, which come from its forces, are now and then rough. ", "definitions": "A local mode here lies outside the perfect crystal's phonon bands (over 1% above their top, or in a gap and 2.5% clear of them), and has at least 30% of its kinetic energy on the light atoms and their neighbours. The defect's other atoms may have modes of their own, which are given apart, and only where they were calculated and lie over 2% above the bands. The point group is that of the atoms within about 3 Å of the defect, to 0.05 Å. Modes that it makes degenerate are given as one, at their mean, since the cell's shape and its k-points can split them, and can lower the point group too. Wavenumbers are harmonic unless they're called anharmonic, and are for each element's commonest isotope. Whether a mode shows in infrared absorption or Raman scattering isn't calculated. A light atom's force constants and own wavenumbers are with every other atom held, along its three principal axes, and aren't lines of a spectrum. Its quartiles are those of the wavenumbers among which its kinetic energy along that axis is shared once all atoms move. Inside the host's bands these are rough, since they rest mostly on the perfect crystal's force constants, and are no sharp lines. A small v is a vacancy.", "structure_in_r²SCAN": {"shape": "One H lies between the sites, with 1 B at 1.14 Å, 2 Be at 1.60 to 1.61 Å and 3 O at 1.90 to 1.94 Å. One B lies 0.65 Å from a 4-fold site of Be, with 1 H at 1.14 Å and 3 O at 1.50 to 1.51 Å. Those two atoms are 1.14 Å apart.", "point_group": "Cs", "atoms_Å": {"H#1": "0.000 0.000 0.000", "B#2": "-0.921 -0.532 -0.413", "O#3": "-0.197 -1.615 -1.163", "O#4": "-1.495 0.640 -1.163", "O#5": "-1.452 -0.838 0.973", "Be#6": "1.261 -0.788 -0.592", "Be#7": "-0.051 1.491 -0.594"}, "largest_force_left_eV/Å": 0.007}, "electrons_in_r²SCAN": {"net_spin_μB": 0, "least_gap_within_one_spin_at_the_k_point_eV": 7.82, "energies_of_other_net_spins_above_it_unrelaxed_eV": {"2 μB": 8.05}}, "top_of_the_host's_phonon_bands_in_r²SCAN": "1090 cm⁻¹, from the force constants of a perfect cell of 224 sites. Those lack the long-range field of the longest longitudinal optical waves, which may lie higher, or in a gap. Without that field a gap among the optical bands can also close, and a mode in it then isn't listed.", "local_modes": [{"r²SCAN_wavenumber_cm⁻¹": 3007, "degeneracy": 1, "lies": "176% above the host's phonon bands", "motion": "It mainly stretches B#2–H#1.", "shares_of_its_kinetic_energy": {"H#1": 0.94, "B#2": 0.06}, "moves_for_a_longest_of_1": {"H#1": "0.82 0.47 0.34", "B#2": "-0.06 -0.03 -0.03"}, "changes_of_bonds_with_those_moves": {"H#1–B#2": 1.07, "H#1–Be#6": -0.28, "H#1–Be#7": -0.28}, "direction_of_H#1's_move": "70° from the c axis", "isotopes_in_r²SCAN": [{"change": "D in place of H at H#1", "wavenumber_cm⁻¹": 2192, "shift_cm⁻¹": -815.3, "ratio_of_H's_to_D's": 1.372}, {"change": "¹⁰B in place of ¹¹B at B#2", "wavenumber_cm⁻¹": 3015, "shift_cm⁻¹": 8.2}], "anharmonic_in_r²SCAN": {"fundamental_cm⁻¹": 2952, "change_from_the_harmonic_%": -1.8, "first_overtone_cm⁻¹": 5850, "fundamental_with_D_cm⁻¹": 2163, "ratio_of_H's_to_D's": 1.365, "change_in_B#2–H#1_in_Å_and_energy_in_eV": ["-0.279 1.963", "-0.140 0.378", "0.000 0.000", "0.140 0.248", "0.279 0.830", "0.419 1.587"], "notes": ["Of the terms that are left out, the neighbours' giving way to its mean pull would by itself lower it by roughly 1%."]}, "by_method_cm⁻¹": {"r²SCAN": 3007, "HSE06": 2996, "PBEsol": 2861, "RPBE": 2914}, "methods'_range_as_%_of_their_mean": 5.0}, {"r²SCAN_wavenumber_cm⁻¹": 1831, "degeneracy": 1, "lies": "68% above the host's phonon bands", "motion": "H#1 moves across its bond to B#2: a bend, or wag.", "shares_of_its_kinetic_energy": {"H#1": 0.96}, "moves_for_a_longest_of_1": {"H#1": "-0.50 0.86 0.01"}, "changes_of_bonds_with_those_moves": {"H#1–Be#6": 0.83, "H#1–Be#7": -0.83}, "direction_of_H#1's_move": "90° from the c axis", "isotopes_in_r²SCAN": [{"change": "D in place of H at H#1", "wavenumber_cm⁻¹": 1324, "shift_cm⁻¹": -507.1, "ratio_of_H's_to_D's": 1.383}], "by_method_cm⁻¹": {"r²SCAN": 1831, "HSE06": 1833, "PBEsol": 1778, "RPBE": 1798}, "methods'_range_as_%_of_their_mean": 3.1}, {"r²SCAN_wavenumber_cm⁻¹": 1674, "degeneracy": 1, "lies": "54% above the host's phonon bands", "motion": "H#1 moves across its bond to B#2: a bend, or wag.", "shares_of_its_kinetic_energy": {"H#1": 0.95, "O#5": 0.03}, "moves_for_a_longest_of_1": {"H#1": "-0.30 -0.18 0.94"}, "changes_of_bonds_with_those_moves": {"H#1–Be#6": 0.51, "H#1–Be#7": 0.52}, "direction_of_H#1's_move": "20° from the c axis", "isotopes_in_r²SCAN": [{"change": "D in place of H at H#1", "wavenumber_cm⁻¹": 1220, "shift_cm⁻¹": -454.0, "ratio_of_H's_to_D's": 1.372}, {"change": "¹⁸O in place of ¹⁶O at O#5", "wavenumber_cm⁻¹": 1671, "shift_cm⁻¹": -2.3}], "by_method_cm⁻¹": {"r²SCAN": 1674, "HSE06": 1669, "PBEsol": 1613, "RPBE": 1633}, "methods'_range_as_%_of_their_mean": 3.7}], "light_atoms_in_r²SCAN": [{"atom": "H#1", "neighbours_Å": {"B#2": 1.141, "Be#6": 1.601, "Be#7": 1.606}, "principal_axes": [{"axis": "-0.82 -0.47 -0.34", "force_constant_eV/Å²": 31.7, "own_wavenumber_cm⁻¹": 2924, "quartiles_cm⁻¹": [3010, 3010, 3010]}, {"axis": "-0.50 0.86 0.01", "force_constant_eV/Å²": 12.0, "own_wavenumber_cm⁻¹": 1796, "quartiles_cm⁻¹": [1830, 1830, 1830]}, {"axis": "-0.29 -0.18 0.94", "force_constant_eV/Å²": 9.92, "own_wavenumber_cm⁻¹": 1636, "quartiles_cm⁻¹": [1670, 1670, 1670]}], "harmonic_zero_point_energy_saved_by_D_meV": 113}, {"atom": "B#2", "neighbours_Å": {"H#1": 1.141, "O#3": 1.504, "O#4": 1.505, "O#5": 1.515}, "principal_axes": [{"axis": "-0.80 -0.47 -0.37", "force_constant_eV/Å²": 42.0, "own_wavenumber_cm⁻¹": 1018, "quartiles_cm⁻¹": [530, 730, 950]}, {"axis": "-0.51 0.86 0.03", "force_constant_eV/Å²": 28.1, "own_wavenumber_cm⁻¹": 833, "quartiles_cm⁻¹": [550, 940, 960]}, {"axis": "-0.30 -0.22 0.93", "force_constant_eV/Å²": 26.9, "own_wavenumber_cm⁻¹": 815, "quartiles_cm⁻¹": [580, 760, 960]}]}], "bonds_by_method_Å": {"H#1–B#2": {"r²SCAN": 1.141, "HSE06": 1.146, "PBEsol": 1.164, "RPBE": 1.154}}, "host_crystal": {"primitive_cell_Å": ["2.6907 0.0000 0.0000", "-1.3454 2.3303 0.0000", "0.0000 0.0000 4.3706"], "supercell_matrices": {"104 sites": [[-1, -4, 0], [-3, 1, 0], [-1, -2, -2]]}}, "run_times": ["r²SCAN relaxation, force constants and local modes, in VASP, in the small cell (105 atoms): 1,444 s on 16 vCPUs (AMD EPYC).", "HSE06 relaxation and displacements, in VASP, in the small cell (105 atoms): 2,561 s on 16 vCPUs (AMD EPYC).", "PBEsol relaxation and displacements, in VASP, in the small cell (105 atoms): 540 s on 16 vCPUs (AMD EPYC).", "RPBE relaxation and displacements, in VASP, in the small cell (105 atoms): 302 s on 16 vCPUs (Intel Xeon).", "r²SCAN single point at another spin, in VASP, in the small cell (105 atoms): 154 s on 16 vCPUs (AMD EPYC)."]}